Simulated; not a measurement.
{"series": "Adsorption of the hydrogen halides on W(110), with half a layer of O in threefold hollows (2×1), beyond DFT", "what_changes": "the halogen", "about": "These values are gathered from the members' own records, and the series may have further members that aren't given here. A pair of members is compared in the methods that have both. The methods disagree on it if two put it in opposite orders, each by more than any stated margin, and it's otherwise too close to tell if one is within that margin. Signs are counted likewise. A percentage is null where the mean size is within the margin. Agreement between methods doesn't show that they're right.", "quantities": [{"quantity": "adsorption energy, in eV", "methods_and_checks": ["Plane-wave PAW DFT, with one adsorbate in a periodic slab's cell. A learned potential proposed the poses, r²SCAN+rVV10 relaxed the best, and the other functionals took its lowest structure, which they relaxed again on metals and left as it was elsewhere, so another form may be lower in them. Each value is for the lowest structure found in which the adsorbate stays whole, counted from the clean slab and the free adsorbate, and is negative for binding. A member that reacted in every start, or in effect in its lowest structure, is missing. Reactions weren't searched for and no barrier was calculated, so a member with no remark on a lower product may be only metastable too. Members can also differ in their cell, as each one's coverage shows, and unlike surfaces in their slab's thickness and in how fully they're ended. The methods beyond DFT are single points on r²SCAN+rVV10's structures. The RPA takes the whole slab and PBEsol's orbitals, and rSE adds renormalised single excitations. A CCSD(T)-corrected value is RPA+rSE's on the slab, or failing that r²SCAN+rVV10's, plus CCSD(T)'s difference from it on a capped cluster."], "members": [{"member": "HF", "note": "0.9 per nm²; F bonded to the surface's W at 2.41 Å, hydrogen-bonded; in r²SCAN+rVV10 its class is unchecked against measurements; in RPA its class is unchecked against measurements", "RPA": -0.18, "r²SCAN+rVV10": -0.43, "rev-vdW-DF2": -0.32, "vdW-DF2": -0.31, "RPBE": -0.14}, {"member": "HCl", "note": "0.9 per nm²; Cl partly bonded to the surface's W at 3.22 Å, hydrogen-bonded; the search also met a lower product of a reaction, at -2.22 eV in r²SCAN+rVV10; in r²SCAN+rVV10 its class is unchecked against measurements; in RPA its class is unchecked against measurements", "RPA": -0.2, "r²SCAN+rVV10": -0.35, "rev-vdW-DF2": -0.29, "vdW-DF2": -0.26}], "agreement": {"margin": 0.05, "all methods": {"on_each_member's_sign": {"agree": 2, "disagree": 0}, "on_each_pair's_order": {"agree": 0, "disagree": 0, "too_close_to_tell": 1}}, "r²SCAN+rVV10 against RPA": {"on_each_member's_sign": {"agree": 2, "disagree": 0}, "on_each_pair's_order": {"agree": 0, "disagree": 0, "too_close_to_tell": 1}, "mean_difference": -0.2, "mean_absolute_difference_as_percent_of_the_mean_size": 105.3, "mean_absolute_difference_in_changes_between_members_as_percent_of_their_mean_size": null}, "rev-vdW-DF2 against RPA": {"on_each_member's_sign": {"agree": 2, "disagree": 0}, "on_each_pair's_order": {"agree": 0, "disagree": 0, "too_close_to_tell": 1}, "mean_difference": -0.115, "mean_absolute_difference_as_percent_of_the_mean_size": 60.5, "mean_absolute_difference_in_changes_between_members_as_percent_of_their_mean_size": null}, "vdW-DF2 against RPA": {"on_each_member's_sign": {"agree": 2, "disagree": 0}, "on_each_pair's_order": {"agree": 0, "disagree": 0, "too_close_to_tell": 1}, "mean_difference": -0.095, "mean_absolute_difference_as_percent_of_the_mean_size": 50.0, "mean_absolute_difference_in_changes_between_members_as_percent_of_their_mean_size": null}}}]}